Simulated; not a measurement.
{"series": "Selective deposition: MoCl₅ [molybdenum pentachloride] on a layer of Hacac [acetylacetone (enol)] on each surface", "what_changes": "the surface", "about": "These values are gathered from the members' own records, and the series may have further members that aren't given here. A pair of members is compared in the methods that have both. The methods disagree on it if two put it in opposite orders, each by more than any stated margin, and it's otherwise too close to tell if one is within that margin. Signs are counted likewise. A percentage is null where the mean size is within the margin. Agreement between methods doesn't show that they're right.", "quantities": [{"quantity": "the whole precursor's adsorption energy on the full layer, in eV", "methods_and_checks": ["Plane-wave PAW DFT on slabs in the DFT code. Learned potentials proposed the structures, r²SCAN+rVV10 converged them, and any other method is a single point on those. Energies have no zero-point terms. Each member has the fastest of its searched reactions, by transition-state theory at 250 °C and 10 Pa, so the sort can change along the series. A product can fall back until its by-product leaves, or until a further step uses it up, which is assumed to take a second. An H atom that splits off an arriving molecule on a metal is assumed not to return. The layer is one packing in a small periodic cell, on an ideal slab, and a missing molecule repeats in every cell. A real layer has a range of gaps, and boundaries and dirt, and can spread aside to make room. A co-reactant can also change it, as by hydrolysing a silane's remaining ligands. So these numbers don't say whether a real film grows. No barrier in a layer has been checked against a measurement. Forty cases on layers were searched again, from another seed and with twice the effort. In r²SCAN+rVV10, 76 bound states moved by 0.06 eV on average (5% of the binding), and three were lower by 0.2 to 0.9 eV. 126 reactions' tops moved by 0.15 eV (13% of their mean distance from the gas's level): 12 were lower by 0.2 to 1.3 eV, and 14 higher by 0.2 to 1.0. So the fastest rate at 250 °C moved over a hundredfold on 17 of 75 faces. Both searches share their potentials and their rules for sites, and can miss the same path. These are calculated steps on ideal slabs, and no forecast of whether or where a film grows, even where the methods agree. A rule that we built on such steps called 22 of 50 published cases of selective deposition rightly (44%), where always saying “no selectivity” gets 25."], "members": [{"member": "Cu₂O(100) with 5.6 bridging OH per nm² (a model of copper's native oxide)", "note": "It's held by a transfer of charge, with no bond, and so this depends on its coverage.", "r²SCAN+rVV10": -1.83, "rev-vdW-DF2": -1.38, "optB88-vdW": -1.62, "HSE06-D3(BJ)": -1.6}, {"member": "a disordered RuO₂ layer on Ru(0001), with 3.8 OH per nm² (a model of ruthenium's native oxide)", "r²SCAN+rVV10": -1.67, "rev-vdW-DF2": -1.58, "optB88-vdW": -1.84}, {"member": "amorphous Al₂O₃ with 7.2 OH per nm²", "note": "It's held by a transfer of charge, with no bond, and so this depends on its coverage.", "r²SCAN+rVV10": -0.91, "rev-vdW-DF2": -0.81, "optB88-vdW": -1.07, "HSE06-D3(BJ)": -0.97}, {"member": "amorphous HfO₂ with 6.7 OH per nm²", "note": "It's held by a transfer of charge, with no bond, and so this depends on its coverage.", "r²SCAN+rVV10": -0.96, "rev-vdW-DF2": -0.84, "optB88-vdW": -1.11, "HSE06-D3(BJ)": -0.88}, {"member": "amorphous Si₃N₄ with 4.3 NH₂ and 4.3 NH per nm²", "r²SCAN+rVV10": -1.5, "rev-vdW-DF2": -1.34, "optB88-vdW": -1.54, "HSE06-D3(BJ)": -1.46}, {"member": "amorphous Ta₂O₅ with 4.7 OH per nm²", "r²SCAN+rVV10": -1.09, "rev-vdW-DF2": -0.86, "optB88-vdW": -1.17, "HSE06-D3(BJ)": -1.11}, {"member": "amorphous TiO₂ with 4.1 OH per nm²", "r²SCAN+rVV10": -0.89, "rev-vdW-DF2": -0.74, "optB88-vdW": -1.1, "HSE06-D3(BJ)": -1.14}, {"member": "bare C54-TiSi₂(001)", "note": "It's held by a transfer of charge, with no bond, and so this depends on its coverage.", "r²SCAN+rVV10": -2.25, "rev-vdW-DF2": -1.8, "optB88-vdW": -2.06}, {"member": "bare Co(0001)", "note": "It's held by a transfer of charge, with no bond, and so this depends on its coverage.", "r²SCAN+rVV10": -2.09, "rev-vdW-DF2": -1.18, "optB88-vdW": -1.7}, {"member": "bare Cu(111)", "r²SCAN+rVV10": -4.28, "rev-vdW-DF2": -2.92, "optB88-vdW": -3.1}, {"member": "bare Pt(111)", "r²SCAN+rVV10": -1.18, "rev-vdW-DF2": -0.68, "optB88-vdW": -0.91}, {"member": "bare Ru(0001)", "note": "It binds more strongly beyond a barrier to its entry. It's held by a transfer of charge, with no bond, and so this depends on its coverage.", "r²SCAN+rVV10": -2.03, "rev-vdW-DF2": -1.52, "optB88-vdW": -1.78}, {"member": "bare TiN(100)", "note": "It's held by a transfer of charge, with no bond, and so this depends on its coverage.", "r²SCAN+rVV10": -2.45, "rev-vdW-DF2": -1.88, "optB88-vdW": -2.14}, {"member": "hydroxylated monoclinic ZrO₂(-111), with 4.5 bridging OH per nm²", "note": "It's held by a transfer of charge, with no bond, and so this depends on its coverage.", "r²SCAN+rVV10": -0.71, "rev-vdW-DF2": -0.51, "optB88-vdW": -0.79, "HSE06-D3(BJ)": -0.69}]}, {"quantity": "the energy of the fastest reaction's top on the full layer, from the reactants, in eV"}, {"quantity": "the whole precursor's adsorption energy on the layer with one molecule missing, in eV", "methods_and_checks": ["Plane-wave PAW DFT on slabs in the DFT code. Learned potentials proposed the structures, r²SCAN+rVV10 converged them, and any other method is a single point on those. Energies have no zero-point terms. Each member has the fastest of its searched reactions, by transition-state theory at 250 °C and 10 Pa, so the sort can change along the series. A product can fall back until its by-product leaves, or until a further step uses it up, which is assumed to take a second. An H atom that splits off an arriving molecule on a metal is assumed not to return. The layer is one packing in a small periodic cell, on an ideal slab, and a missing molecule repeats in every cell. A real layer has a range of gaps, and boundaries and dirt, and can spread aside to make room. A co-reactant can also change it, as by hydrolysing a silane's remaining ligands. So these numbers don't say whether a real film grows. No barrier in a layer has been checked against a measurement. Forty cases on layers were searched again, from another seed and with twice the effort. In r²SCAN+rVV10, 76 bound states moved by 0.06 eV on average (5% of the binding), and three were lower by 0.2 to 0.9 eV. 126 reactions' tops moved by 0.15 eV (13% of their mean distance from the gas's level): 12 were lower by 0.2 to 1.3 eV, and 14 higher by 0.2 to 1.0. So the fastest rate at 250 °C moved over a hundredfold on 17 of 75 faces. Both searches share their potentials and their rules for sites, and can miss the same path. These are calculated steps on ideal slabs, and no forecast of whether or where a film grows, even where the methods agree. A rule that we built on such steps called 22 of 50 published cases of selective deposition rightly (44%), where always saying “no selectivity” gets 25."], "members": [{"member": "Cu₂O(100) with 5.6 bridging OH per nm² (a model of copper's native oxide)", "r²SCAN+rVV10": -2.72, "rev-vdW-DF2": -1.82, "optB88-vdW": -2.17, "HSE06-D3(BJ)": -2.43}, {"member": "a disordered RuO₂ layer on Ru(0001), with 3.8 OH per nm² (a model of ruthenium's native oxide)", "r²SCAN+rVV10": -2.18, "rev-vdW-DF2": -2.1, "optB88-vdW": -2.31}, {"member": "amorphous Al₂O₃ with 7.2 OH per nm²", "note": "The full layer's own pose binds less well without the missing molecule.", "r²SCAN+rVV10": -0.75, "rev-vdW-DF2": -0.62, "optB88-vdW": -0.92, "HSE06-D3(BJ)": -0.74}, {"member": "amorphous HfO₂ with 6.7 OH per nm²", "r²SCAN+rVV10": -0.82, "rev-vdW-DF2": -0.71, "optB88-vdW": -0.97, "HSE06-D3(BJ)": -0.75}, {"member": "amorphous Si₃N₄ with 4.3 NH₂ and 4.3 NH per nm²", "r²SCAN+rVV10": -1.51, "rev-vdW-DF2": -1.37, "optB88-vdW": -1.6, "HSE06-D3(BJ)": -1.41}, {"member": "amorphous Ta₂O₅ with 4.7 OH per nm²", "r²SCAN+rVV10": -1.43, "rev-vdW-DF2": -1.24, "optB88-vdW": -1.54, "HSE06-D3(BJ)": -1.55}, {"member": "amorphous TiO₂ with 4.1 OH per nm²", "r²SCAN+rVV10": -1.2, "rev-vdW-DF2": -1.02, "optB88-vdW": -1.25, "HSE06-D3(BJ)": -1.37}, {"member": "bare C54-TiSi₂(001)", "r²SCAN+rVV10": -5.62, "rev-vdW-DF2": -5.26, "optB88-vdW": -5.36}, {"member": "bare Co(0001)", "r²SCAN+rVV10": -4.5, "rev-vdW-DF2": -3.99, "optB88-vdW": -4.32}, {"member": "bare Cu(111)", "r²SCAN+rVV10": -4.31, "rev-vdW-DF2": -3.03, "optB88-vdW": -3.2}, {"member": "bare Pt(111)", "r²SCAN+rVV10": -3.17, "rev-vdW-DF2": -2.33, "optB88-vdW": -2.37}, {"member": "bare Ru(0001)", "r²SCAN+rVV10": -3.64, "rev-vdW-DF2": -2.65, "optB88-vdW": -2.75}, {"member": "bare TiN(100)", "r²SCAN+rVV10": -3.8, "rev-vdW-DF2": -2.55, "optB88-vdW": -2.95}, {"member": "hydroxylated monoclinic ZrO₂(-111), with 4.5 bridging OH per nm²", "r²SCAN+rVV10": -0.78, "rev-vdW-DF2": -0.66, "optB88-vdW": -0.92, "HSE06-D3(BJ)": -0.85}]}, {"quantity": "the energy of the fastest reaction's top on the layer with one molecule missing, from the reactants, in eV"}]}